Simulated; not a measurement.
{"formula": "La3O3(AsO4)", "space_group": "C2/m", "property": "Bader charges", "method": {"name": "r²SCAN, with Bader's analysis of the density", "program": "our DFT code", "known_error": "In our tests on over 100 crystals, our DFT code's and VASP's mean charges of an element differed by 0.01 e in the median, and by about 0.3 e at most, in perchlorates, where our DFT code's match a calculation with all the electrons."}, "notes": ["Sites are numbered by element in the order of the structure's list, and are given only where an element's atoms differ by 0.05 e or more.", "A Bader charge is not an oxidation state: in a salt it's usually smaller, and in an alloy it also counts how the atoms share the space.", "Our own script averages the atoms' charges, and gives any maximum of the density on a bond between two like atoms of a non-metal or metalloid to those atoms.", "The remaining notes are on the crystal's structure and ground state.", "The gap in r²SCAN is typically 20 to 30% too narrow, by our tests."], "structure": {"cell": {"a": 13.391, "b": 13.754, "c": 12.674, "beta": 108.67}, "sites": [["La", "4g", 0, 0.1915, 0], ["La", "8j", 0.0039, 0.1747, 0.3132], ["La", "8j", 0.1525, 0.326, 0.5539], ["La", "8j", 0.1775, 0.3439, 0.2278], ["La", "8j", 0.1816, 0.3422, 0.8904], ["As", "4i", 0.1631, 0, 0.8823], ["As", "4i", 0.1671, 0, 0.2606], ["As", "4i", 0.4985, 0, 0.682], ["O", "4h", 0, 0.2163, 0.5], ["O", "4i", 0.0662, 0, 0.3161], ["O", "4i", 0.1928, 0, 0.7617], ["O", "4i", 0.2777, 0, 0.9893], ["O", "4i", 0.279, 0, 0.3737], ["O", "4i", 0.385, 0, 0.7149], ["O", "4i", 0.3968, 0, 0.201], ["O", "8j", 0.002, 0.3975, 0.3901], ["O", "8j", 0.0016, 0.2855, 0.1645], ["O", "8j", 0.0958, 0.1018, 0.8891], ["O", "8j", 0.1587, 0.1022, 0.1842], ["O", "8j", 0.1626, 0.2446, 0.7222], ["O", "8j", 0.1694, 0.274, 0.056], ["O", "8j", 0.173, 0.2514, 0.3877]], "relaxed_in": "r²SCAN", "starting_structure": "a guess, made by putting other elements into another crystal's structure, and relaxing or resizing it with learned potentials"}, "values": {"mean_charges_e": {"La": 2.17, "As": 2.79, "O": -1.33}, "charges_of_unlike_sites_e": {"As1": 2.79, "As2": 2.76, "As3": 2.83, "O1": -1.37, "O2": -1.31, "O3": -1.31, "O4": -1.31, "O5": -1.31, "O6": -1.32, "O7": -1.3, "O8": -1.3, "O9": -1.36, "O10": -1.31, "O11": -1.29, "O12": -1.36, "O13": -1.36, "O14": -1.38}, "mean_basin_volumes_Å3": {"La": 19.5, "As": 7.7, "O": 15.7}}, "ground_state": {"method": "r²SCAN", "program": "our DFT code", "energy_above_hull_meV_per_atom": 0, "magnetic_order": "none"}, "notes_on_the_results": {"notes": ["The basins leave out 4% of the cell, where the density is under 0.001 electrons per bohr³."]}, "run_times": {"this_property": ["Our DFT code, r²SCAN single point with Bader charges (66 atoms, 45 k-points): 76 s on 16 vCPUs (Intel Xeon)."]}}